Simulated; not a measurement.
{"material": "Pnma Ca₂Ge(100) on I4/mmm Ca₄Bi₂O(001)", "family": "junctions of semiconductors and insulators", "design": {"substrate": "Ca4Bi2O", "film": "Ca2Ge", "fit": 1}, "method": "One abrupt interface between two stoichiometric slabs in vacuum, at 0 K, with the film strained to the substrate. Indices are on the axes of each space group's standard setting. Each crystal was relaxed beforehand in r²SCAN+rVV10 in VASP. The learned potential PET-MAD ranked its faces and endings, and with D3 chose the arrangement, and but for magnetic metals and some other magnets set the film's thinning and inner displacements and each slab's far face, which DFT holds as they are. r²SCAN+rVV10 in our DFT code (PAW, 480 eV, dipole correction) relaxed up to 6 Å on each side of the interface, and the same atoms of each slab alone, for up to three pairs of endings. The values are those of the pair with the highest work of separation less the cost of its two cuts, which is the potential's less what the bare slabs gain in DFT. Band edges are those of the unstrained bulk crystals in HSE06, plus any spin–orbit shift, lined up by the atoms' potentials in each slab's middle, and followed to the interface along any field there. The spin–orbit shifts of Ca₄Bi₂O are HSE06's own, on that build. They're how far the whole zone's edges move, against the mean potential, when the coupling is turned on. The spin–orbit shifts of Ca₂Ge are from r²SCAN in VASP.", "check_against_measurements": {"summary": "The valence offsets were compared with published measurements on 103 pairs, whatever face was measured, and the conduction offsets on 40, many of them derived from measured gaps. They were 0.91 and 0.93 eV off (root mean square). Half of the valence offsets were within 0.38 eV, but 19 missed by over 1 eV, and the worst by 3.9 eV. Sorted afterwards, those with a face that is said to be made neutral by a partly filled plane, or with a warning of a field, did no better than predicting no change, and those with a gap of over 6 eV were about 1.2 eV off. The work and the dipole are unchecked. About a fifth of the library was added after this comparison: most of its magnets, ordered alloys and semimetals, every crystal of over 24 atoms, and those with Pr, Nd or a noble gas.", "properties": {"valence offset": {"bar": "missed, with a mean error in a change of 0.92 eV, against a bar of 0.35 and 1.76 for predicting no change", "least_change_taken_as_resolved": "0.95 eV"}, "conduction offset": {"bar": "missed, with a mean error in a change of 0.70 eV, against a bar of 0.35 and 1.42 for predicting no change", "least_change_taken_as_resolved": "0.95 eV"}}}, "known_limit": "Our DFT code often warns that a k-mesh, which is shifted off Γ, lacks the crystal's symmetry. For 107 bulk crystals with that warning, the HSE06 gaps were within 0.1 eV of VASP's. Its effect on the slabs is untested.", "warnings": ["Nothing tests how far the two crystals would react in time, or whether this interface could be grown. Other faces, endings or oxygen contents can give very different values."], "caution": "Some of these results are doubtful; see the notes after them.", "substrate": {"formula": "Ca4Bi2O", "space_group": "I4/mmm", "lattice_lengths_A": [4.722, 4.722, 16.466], "face": "(001)", "cells_in_the_ending": 1, "outer_planes_before_relaxing": "Ca, Bi at 0.4 Å, Ca₂O at 2.7 Å", "on_the_relaxed_bare_face": "each element's outermost atom lies at a depth of 0.0 Å for Ca, 0.2 Å for Bi and 2.5 Å for O", "hse06_gap_eV": 0.85, "r2scan_rvv10_gap_without_spin_orbit_coupling_eV": 1.15, "spin_orbit_coupling_included": true, "bare_ionisation_energy_eV": 3.46, "bare_electron_affinity_eV": 2.61}, "film": {"formula": "Ca2Ge", "space_group": "Pnma", "lattice_lengths_A": [7.615, 4.823, 8.999], "face": "(100)", "cells_in_the_ending": 1, "outer_planes_before_relaxing": "Ca, Ca at 1.0 Å, Ge₂ at 1.8 Å, Ca at 2.5 Å (the cut goes through a plane of Ca₂, and leaves it partly filled, with Ca)", "on_the_relaxed_bare_face": "each element's outermost atom lies at a depth of 0.0 Å for Ca and 1.2 Å for Ge", "note": "The lattice lengths are the unstrained crystal's, and the bare levels the strained film's.", "hse06_gap_eV": 0.69, "r2scan_rvv10_gap_without_spin_orbit_coupling_eV": 0.56, "spin_orbit_coupling_included": true, "bare_ionisation_energy_eV": 2.56, "bare_electron_affinity_eV": 1.87}, "fit": "1 cell of Ca₂Ge(100) on 2 of Ca₄Bi₂O(001), with [010] along [010], in 44.6 Å² and 78 atoms; the film is strained by +5.0% and −2.1% in the plane and −1.1% along its normal", "values": {"valence_offset_eV": -0.6, "conduction_offset_eV": -0.75, "work_of_separation_J_per_m2": 1.05, "shortest_distance_across_A": 2.99, "interface_dipole_eV": -1.49, "alignment": "staggered (type II), with the lower conduction edge in Ca₂Ge and the higher valence edge in Ca₄Bi₂O"}, "standard_errors": {}, "definitions": {"valence_offset_eV": "The film's valence edge less the substrate's.", "conduction_offset_eV": "The film's conduction edge less the substrate's.", "work_of_separation_J_per_m2": "The energy to part the interface into two relaxed slabs, with the film still strained.", "shortest_distance_across_A": "The shortest distance between an atom of the substrate and one of the film.", "interface_dipole_eV": "How far joining raises the film's levels against the substrate's, from where a common vacuum level puts them."}, "search": ["the learned potential PET-MAD, with D3's dispersion, relaxed 32 placings, and has a work of separation of 1.12 J/m² for this one", "Ca₄Bi₂O ends, before relaxing and in one cell of its face, in Ca, Bi at 0.4 Å, Ca₂O at 2.7 Å", "Ca₂Ge ends, before relaxing and in one cell of its face, in Ca, Ca at 1.0 Å, Ge₂ at 1.8 Å, Ca at 2.5 Å (the cut goes through a plane of Ca₂, and leaves it partly filled, with Ca)"], "other_endings": [], "bonding": "shortest distance across 2.99 Å (Ca–Bi, the film's atom first); contacts within 1.17 times their covalent radii and 0.7 Å of both atoms' shortest: Ca–Bi 4.5 per nm² at 2.99–3.12 Å, Ca–Ca 2.2 per nm² at 3.95 Å", "structure": {"cell_A": [[4.722, 0.0, 0.0], [0.0, 9.444, 0.0], [0.0, 0.0, 60.48]], "symbols": "Ca Bi Ca Ca O Bi Ca Ca Bi Ca Ca O Bi Ca Ca Bi Ca Ca O Bi Ca Ca Bi Ca Ca O Bi Ca Ca Bi Ca Ca O Bi Ca Ca Bi Ca Ca O Bi Ca Ca Ca Ge Ge Ca Ca Ca Ca Ge Ge Ca Ca Ca Ca Ge Ge Ca Ca Ca Ca Ge Ge Ca Ca Ca Ca Ge Ge Ca Ca Ca Ca Ge Ge Ca Ca", "substrate_atoms": 42, "positions_from_the_learned_potential_A": [[4.72, 0.0, 7.47], [2.36, 2.36, 7.61], [2.36, 9.44, 9.99], [4.72, 2.36, 9.99], [4.72, 9.44, 9.93], [2.36, 2.36, 12.31], [0.0, 0.0, 12.68], [2.36, 2.36, 15.54], [0.0, 0.0, 15.91], [0.0, 2.36, 18.23], [2.36, 0.0, 18.23], [2.36, 2.36, 18.23], [0.0, 0.0, 20.54], [2.36, 2.36, 20.91], [0.0, 0.0, 23.77], [2.36, 2.36, 24.14], [2.36, 9.44, 26.45], [0.0, 2.43, 26.45], [0.0, 9.43, 26.58], [2.36, 2.46, 28.69], [4.72, 4.74, 30.19], [4.72, 4.72, 7.47], [2.36, 7.08, 7.61], [2.36, 4.72, 9.99], [4.72, 7.08, 9.99], [4.72, 4.72, 9.93], [2.36, 7.08, 12.31], [0.0, 4.72, 12.68], [2.36, 7.08, 15.54], [0.0, 4.72, 15.91], [0.0, 7.08, 18.23], [2.36, 4.72, 18.23], [2.36, 7.08, 18.23], [0.0, 4.72, 20.54], [2.36, 7.08, 20.91], [0.0, 4.72, 23.77], [2.36, 7.08, 24.14], [2.36, 4.74, 26.43], [0.0, 7.02, 26.47], [0.0, 4.73, 26.12], [2.36, 7.01, 28.82], [0.0, 9.42, 29.05], [4.72, 5.38, 53.01], [4.71, 9.12, 52.5], [2.36, 7.13, 51.89], [0.0, 2.49, 51.5], [2.36, 4.09, 50.83], [2.36, 0.59, 49.94], [0.0, 6.62, 49.59], [0.0, 2.92, 48.5], [2.36, 4.66, 47.85], [4.72, 9.38, 47.83], [2.36, 7.67, 47.13], [2.36, 1.92, 46.1], [4.72, 5.32, 45.82], [4.72, 9.02, 44.78], [2.36, 7.3, 44.08], [0.0, 2.58, 44.07], [2.36, 4.29, 43.37], [2.36, 0.6, 42.33], [0.0, 6.64, 42.05], [0.0, 2.94, 41.01], [2.36, 4.66, 40.32], [4.72, 9.38, 40.3], [2.36, 7.67, 39.6], [2.36, 1.92, 38.56], [4.72, 5.32, 38.29], [4.72, 9.02, 37.25], [2.36, 7.3, 36.54], [4.72, 2.58, 36.61], [2.36, 4.32, 35.87], [2.36, 0.54, 34.84], [0.0, 6.67, 34.45], [0.0, 3.05, 33.64], [2.36, 4.61, 32.76], [0.0, 0.02, 32.67], [2.36, 7.54, 31.91], [2.36, 1.69, 31.57]], "relaxed_positions_A": [[4.72, 0.0, 7.47], [2.36, 2.36, 7.61], [2.36, 9.44, 9.99], [4.72, 2.36, 9.99], [4.72, 9.44, 9.93], [2.36, 2.36, 12.31], [0.0, 0.0, 12.68], [2.36, 2.36, 15.54], [0.0, 0.0, 15.91], [0.0, 2.36, 18.23], [2.36, 0.0, 18.23], [2.36, 2.36, 18.23], [0.0, 0.0, 20.54], [2.36, 2.36, 20.91], [0.0, 0.0, 23.77], [2.36, 2.36, 24.14], [2.36, 9.44, 26.45], [0.0, 2.43, 26.45], [0.0, 9.43, 26.62], [2.36, 2.46, 28.71], [4.72, 4.75, 30.12], [4.72, 4.72, 7.47], [2.36, 7.08, 7.61], [2.36, 4.72, 9.99], [4.72, 7.08, 9.99], [4.72, 4.72, 9.93], [2.36, 7.08, 12.31], [0.0, 4.72, 12.68], [2.36, 7.08, 15.54], [0.0, 4.72, 15.91], [0.0, 7.08, 18.23], [2.36, 4.72, 18.23], [2.36, 7.08, 18.23], [0.0, 4.72, 20.54], [2.36, 7.08, 20.91], [0.0, 4.72, 23.77], [2.36, 7.08, 24.14], [2.36, 4.73, 26.43], [0.0, 7.01, 26.47], [0.0, 4.73, 26.12], [2.36, 7.01, 28.83], [0.0, 9.42, 29.03], [4.72, 5.38, 53.11], [4.71, 9.12, 52.6], [2.36, 7.13, 51.99], [0.0, 2.49, 51.6], [2.37, 4.09, 50.93], [2.36, 0.59, 50.04], [0.0, 6.62, 49.69], [0.0, 2.92, 48.6], [2.36, 4.66, 47.95], [4.72, 9.38, 47.93], [2.36, 7.67, 47.23], [2.36, 1.92, 46.19], [4.72, 5.32, 45.92], [4.72, 9.02, 44.88], [2.36, 7.3, 44.18], [0.0, 2.58, 44.17], [2.36, 4.29, 43.47], [2.36, 0.59, 42.43], [0.0, 6.64, 42.15], [0.0, 2.94, 41.11], [2.36, 4.66, 40.42], [4.72, 9.38, 40.4], [2.36, 7.67, 39.7], [2.36, 1.92, 38.66], [4.72, 5.32, 38.39], [4.72, 9.02, 37.35], [2.36, 7.3, 36.64], [4.72, 2.56, 36.68], [2.36, 4.32, 35.93], [2.36, 0.51, 34.91], [0.0, 6.71, 34.49], [0.0, 3.05, 33.69], [2.36, 4.63, 32.81], [0.0, 0.0, 32.72], [2.36, 7.54, 31.9], [2.36, 1.7, 31.6]], "largest_force_eV_per_A": 0.036}, "notes_on_the_results": {"warnings": ["Ca₂Ge's bare levels, and so the dipole, are those of its partly filled plane, and may be far from a real surface's. So may the line-up, where the crystals hardly bond.", "The crystals have begun to react or mix, and the values include that. These atoms have lost at least half of their shortest bonds to their own crystal, and are bonded to the other: 1 Ca of Ca₄Bi₂O (from O to Ge).", "The comparison with measurements had no search of the whole zone, and took every spin–orbit shift from r²SCAN, so it doesn't test how the edges of Ca₄Bi₂O are found here."]}, "run_times": ["structure search with the learned potential PET-MAD and D3 (78 atoms): 91 s on 16 vCPUs (Intel Xeon).", "r²SCAN+rVV10 potentials and edges of a bulk crystal in our DFT code, 2 runs (7 to 12 atoms): 6 to 9 s each on 16 vCPUs (AMD EPYC, Intel Xeon).", "HSE06 band edges of a bulk crystal in our DFT code, 2 runs (7 to 12 atoms): 7 to 10 s each on 16 vCPUs (AMD EPYC).", "r²SCAN+rVV10 relaxation of a slab in our DFT code, 3 runs (36 to 78 atoms): 37 to 192 s each on 16 vCPUs (AMD EPYC).", "r²SCAN+rVV10 single point of a slab in our DFT code, 3 runs (36 to 78 atoms): 26 to 102 s each on 16 vCPUs (AMD EPYC).", "HSE06 band edges of Ca₄Bi₂O, at listed points and over the zone, in our DFT code (7 atoms): 16 s on 16 vCPUs (Intel Xeon).", "HSE06 band edges of Ca₄Bi₂O over the zone, without and with spin–orbit coupling, each started from r²SCAN, in our DFT code (7 atoms): 54 s on 16 vCPUs (Intel Xeon).", "HSE06 band edges of Ca₂Ge, at listed points and over the zone, in our DFT code (12 atoms): 16 s on 16 vCPUs (Intel Xeon)."]}